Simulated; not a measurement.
{"subject": "a clean grain boundary", "material": "TiC (rock salt)", "boundary": "Σ35 (513)[11-2] symmetric tilt boundary", "method": "Plane-wave PAW DFT in our DFT code, at 0 K, without vibrations or spin–orbit coupling. The cell is a periodic bicrystal of 68 atoms, with two equivalent boundaries about 13 Å apart. r²SCAN relaxed its atoms (to 0.01 eV/Å, from a shaken start in place of the program's test for saddles) and its third vector, with the other two held at r²SCAN's bulk lattice. The boundary's energy is the bicrystal's excess over the perfect crystal, on the same k-points in the plane. The work of separation is the energy to part one boundary into two faces in the same repeat, so it has no plastic work and no larger reconstruction. The faces are as the cut leaves them, and may keep part of the boundary. They may also be rough, or rebuild within that repeat as they relax. r²SCAN relaxed the faces on a coarser mesh, and their energy is on the bicrystal's. The values in PBEsol and RPBE are single points on r²SCAN's structures, scaled evenly to each method's own bulk volume. The bicrystal's mesh has 124 k-points, a Gaussian smearing of 0.15 eV is extrapolated to none, and the smooth cutoff's middle is 450 eV in r²SCAN, 450 eV in PBEsol and 450 eV in RPBE. The search for lower electronic states was on for these energies.", "search": "Potentials only proposed the structures. 453 trials, many with annealing, varied the grains' slide and the boundary's number of atoms, in repeats of up to 2 coincidence cells, at the crystal's own composition. Most ran on the learned potential NEP89, and the learned potential PET-MAD ranked the best. The first two searches, which were independent, ended on the same energy. r²SCAN relaxed 5 candidates, and this is the lowest that ended soundly, or the simplest within 0.003 J/m² plus 0.7% of it. The cut is the weaker in r²SCAN of the two weakest that the potential found in 703 trials, in the boundary's own repeat and a larger one. It tried flat and wavy cuts, and others from annealing which side each atom goes to, on a fitted count of broken bonds.", "lab_check": "Our energies of conducting compounds' boundaries have no lab check, as we found no usable measurement.", "our_tests": "These are of samples from all our crystals. Of 62 boundaries searched again, about three times as long and from other seeds, 4 fell by 3 to 5% in energy and no other by over 1%. In 30, grains 1.7 times as thick changed the energy by 1.3% on average (at most 6.5%), and the excess volume by 0.03 Å (10% of its mean). Relaxing 13 again, with no symmetry and the program's own tolerances and test for saddles, left 12 within 0.5%, while one grain of the other transformed. On six, VASP's r²SCAN was within 3% of our DFT code's in the work of separation, and in the energy within 4%, or 0.003 J/m² for a twin of 0.02.", "doubts": ["Its work of separation is an upper bound, as a larger repeat or a further search may find a weaker cut."], "geometry": {"relation": "The upper grain is the lower one turned by 180° about the boundary's normal.", "disorientation_deg": 34.0, "lower_grain's_directions": {"x": "[11-2]", "y": "[-5 13 4]"}, "r²SCAN_lattice_constants_A": [4.328, 4.328, 4.328], "in_series": ["symmetric tilt about [11-2], at 122.9° (the tilt angle, which is 0° on (1-10))"]}, "boundary_energy_J_m2": {"r²SCAN": 2.348, "PBEsol": 2.336, "RPBE": 2.041}, "work_of_separation_J_m2": {"r²SCAN": 3.75, "PBEsol": 3.82, "RPBE": 2.96}, "agreement": "The methods agree on the sign of the boundary's energy, and span 13% of r²SCAN's value. The methods agree on the sign of the work of separation, and span 23% of r²SCAN's value.", "r²SCAN_plain_faces": {"about": "r²SCAN relaxed the perfect crystal's slab, 14 Å thick or more and in its smallest repeat, at the flat cut on this plane that the potential found weakest. Where the grains' planes differ, it's the mean of their two slabs. They weren't rebuilt, and here lie well above the faces that the boundary's own cut leaves. The work to those faces is the work of that cleaving less the boundary's energy.", "work_of_cleaving_the_perfect_crystal_J_m2": 7.52, "work_of_separation_to_those_faces_J_m2": 5.17}, "r²SCAN_form": {"about": "A bond joins unlike atoms within 2.7 Å, so any between like atoms go uncounted. An atom is disturbed if its nearest shells, of twelve or more atoms, lie, as a root mean square, over a tenth of the shortest bond from their places in either grain. A hole's radius is the distance from its middle to the nearest nucleus. Counts are for one boundary.", "excess_volume_A3_per_A2": 0.24, "repeat_in_coincidence_cells": 1, "repeat's_area_A2": 27.7, "the_boundary's_plane_is": "no mirror or glide plane", "disturbed_atoms_per_nm2": 54.2, "net_bonds_missing_per_nm2": 10.8, "bonds_cut_in_separation_per_nm2": 39.7, "shortest_distances_A": {"bicrystal": {"C–C": 1.4, "C–Ti": 1.99, "Ti–Ti": 2.8}, "bulk": {"C–C": 3.06, "C–Ti": 2.16, "Ti–Ti": 3.06}}, "roomiest_hole's_radius_A": {"bicrystal": 1.97, "bulk": 1.87}}, "r²SCAN_sites": {"about": "The 12 most disturbed of the boundary's unlike sites, and then the bulk's.", "columns": ["element", "height_over_the_boundary_A", "in_each_repeat", "bonds", "shortest_bond_A", "mean_bond_A", "voronoi_volume_A3", "bader_charge_e"], "rows": [["Ti", -0.12, 1, 5, 1.99, 2.04, 10.8, 1.59], ["C", 0.33, 1, 5, 2.12, 2.34, 10.6, -1.11], ["C", -0.21, 1, 6, 2.01, 2.19, 10.4, -1.79], ["Ti", 1.26, 1, 5, 2.0, 2.12, 11.0, 1.62], ["C", -0.99, 1, 5, 2.09, 2.18, 8.7, -1.28], ["Ti", -0.42, 1, 6, 2.07, 2.31, 12.5, 1.74], ["Ti", -1.52, 1, 6, 2.01, 2.2, 10.9, 1.61], ["C", 1.41, 1, 6, 1.99, 2.19, 10.5, -1.86], ["Ti", 1.78, 1, 6, 2.14, 2.2, 10.6, 1.81], ["C", 2.13, 1, 5, 2.06, 2.15, 11.5, -1.77], ["C", -1.71, 1, 6, 2.01, 2.15, 10.0, -1.84], ["C", -2.38, 1, 6, 2.09, 2.19, 10.5, -1.83], ["Ti", "bulk", null, 6, 2.16, 2.16, 10.1, 1.79], ["C", "bulk", null, 6, 2.16, 2.16, 10.1, -1.79]]}, "r²SCAN_other_forms": [{"repeat_in_coincidence_cells": 2, "boundary_energy_J_m2": 2.449, "excess_volume_A3_per_A2": 0.34}, {"repeat_in_coincidence_cells": 2, "boundary_energy_J_m2": 2.55, "excess_volume_A3_per_A2": 0.32}], "r²SCAN_structure": {"about": "The relaxed bicrystal, in Cartesian Å. One boundary lies at z = 12.68, and the other at about 0.", "cell": [[5.3, 0.0, 0.0], [-0.883, 5.226, 0.0], [0.0, 0.0, 25.353]], "atoms": ["C 2.98 0.01 0.33", "Ti 4.09 1.67 1.26", "C -0.32 3.56 1.41", "Ti 1.42 0.35 1.78", "C 2.32 2.26 2.13", "Ti 3.22 4.14 2.65", "C 4.96 0.90 2.90", "Ti 0.59 2.86 3.27", "C 1.43 4.78 3.58", "Ti 3.19 1.48 4.05", "C 4.08 3.44 4.36", "Ti 0.55 0.16 4.75", "C 1.43 2.09 5.09", "Ti 2.31 4.03 5.48", "C 4.08 0.75 5.82", "Ti -0.34 2.69 6.20", "C 0.55 4.63 6.56", "Ti 2.30 1.35 6.93", "C 3.19 3.28 7.29", "Ti 4.96 0.01 7.65", "C 0.54 1.94 8.02", "Ti 1.43 3.87 8.35", "C 3.20 0.60 8.77", "Ti 4.06 2.52 9.09", "C -0.35 4.46 9.48", "Ti 1.44 1.22 9.86", "C 2.31 3.14 10.30", "Ti 3.17 5.03 10.54", "C 4.91 1.81 10.96", "Ti 0.50 3.75 11.15", "C 2.30 0.46 11.68", "Ti 3.31 2.38 12.25", "C 4.12 4.27 12.46", "Ti 0.46 0.90 12.55", "C 1.43 5.22 13.00", "Ti 0.32 3.56 13.94", "C 4.74 1.67 14.09", "Ti 3.00 4.87 14.45", "C 2.10 2.96 14.80", "Ti 1.20 1.08 15.32", "C -0.55 4.33 15.57", "Ti 3.83 2.37 15.94", "C 2.99 0.44 16.25", "Ti 1.23 3.74 16.72", "C 0.34 1.78 17.04", "Ti 3.86 5.07 17.43", "C 2.99 3.14 17.77", "Ti 2.11 1.20 18.16", "C 0.34 4.48 18.50", "Ti 4.75 2.54 18.87", "C 3.87 0.60 19.24", "Ti 2.12 3.88 19.61", "C 1.23 1.94 19.97", "Ti -0.54 5.22 20.32", "C 3.88 3.29 20.70", "Ti 2.99 1.35 21.03", "C 1.21 4.63 21.45", "Ti 0.35 2.70 21.77", "C 4.76 0.76 22.15", "Ti 2.98 4.01 22.53", "C 2.10 2.09 22.98", "Ti 1.25 0.20 23.21", "C -0.49 3.42 23.64", "Ti 3.91 1.48 23.83", "C 2.11 4.76 24.36", "Ti 1.11 2.85 24.93", "C 0.29 0.96 25.14", "Ti 3.96 4.32 25.23"]}, "notes_on_the_results": {"doubts": ["In r²SCAN the cleaved cell is spin-polarised."]}, "run_times": ["search for the boundary's low forms, on the learned potential NEP89 (in LAMMPS) and the learned potential PET-MAD, 2 runs: 260 to 384 s each on 16 vCPUs (AMD EPYC, Intel Xeon).", "r²SCAN relaxation of the bulk, in our DFT code (2 atoms): 14 s on 16 vCPUs (AMD EPYC).", "r²SCAN relaxation of one form of the boundary, with single points of it and of the perfect crystal, in our DFT code, 4 runs (68 to 128 atoms): 192 to 1,251 s each on 16 vCPUs (AMD EPYC, Intel Xeon).", "r²SCAN relaxation of one form of the boundary, with single points of it and of the perfect crystal, in our DFT code (136 atoms): 1,000 s on 32 vCPUs (Intel Xeon).", "r²SCAN single points of the bicrystal and the perfect crystal, in our DFT code, 3 runs (68 to 136 atoms): 37 to 48 s each on one H100.", "search for the weakest cut, on the learned potential PET-MAD, 2 runs (68 to 136 atoms): 69 to 165 s each on 16 vCPUs (AMD EPYC).", "r²SCAN relaxation and single point of the cleaved cell, in our DFT code, 5 runs (40 to 136 atoms): 30 to 147 s each on one H100.", "search for the weakest cut, by annealing on broken bonds and then on the learned potential PET-MAD, 2 runs (68 to 136 atoms): 208 to 547 s each on 16 vCPUs (Intel Xeon).", "r²SCAN single point of the bicrystal, on the k-points of its wider cleaved cell, in our DFT code (68 atoms): 21 s on one H100.", "PBEsol relaxation of the bulk, in our DFT code (2 atoms): 14 s on 16 vCPUs (AMD EPYC).", "PBEsol single points of the bicrystal and the perfect crystal, in our DFT code (68 atoms): 23 s on one H100.", "PBEsol single point of the cleaved cell, in our DFT code (68 atoms): 23 s on one H100.", "RPBE relaxation of the bulk, in our DFT code (2 atoms): 12 s on 16 vCPUs (AMD EPYC).", "RPBE single points of the bicrystal and the perfect crystal, in our DFT code (68 atoms): 20 s on one H100.", "RPBE single point of the cleaved cell, in our DFT code (68 atoms): 37 s on one H100.", "search for the perfect crystal's weakest flat cut, on the learned potential PET-MAD (40 atoms): 23 s on 8 vCPUs (AMD EPYC)."]}